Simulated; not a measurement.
{"title": "Diffusion of Sb through WC, as an interstitial", "series": ["Guests in WC, between the sites", "Sb in conducting carbides, between the sites"], "method": "Plane-wave PAW DFT in our DFT code, in a neutral periodic cell of the ideal crystal, of fixed size, at 0 K, with no zero-point energy or spin–orbit coupling. The learned potentials PET-MAD-S 1.6 and PET-OMat-S 1.0 proposed starting structures, and give none of the values. r²SCAN relaxed them with quicker settings: a 2×2×2 k-mesh, a smearing of 0.2 eV, coarser grids, larger cores for a host's late metals, and plane waves that fade out around 390 eV. r²SCAN's energies are single points at those structures, on a 6×6×6 mesh (interpolated from a coarser one) with that cutoff at 390 eV and a search for lower electronic and magnetic states, and are extrapolated from a smearing of 0.1 eV to none. PBEsol, RPBE and optB86b-vdW gave single points on the coarse mesh, with spin only where r²SCAN has moments and with those structures stretched to each one's own lattice, and take r²SCAN's correction for the mesh.", "search": "As the barrier was high, each potential led a search of its own. In the one that is kept, the potential found 13 forms and tried 110 paths between them. Over both, r²SCAN made 90 relaxations, screened the saddles that could matter by single points, and made 81 climbing-image elastic bands, from bent starts. No saddle's vibrations were calculated. The search lets the guest push out a host atom that stays near, but adds no other defect to the ideal crystal. This is diffusion through the perfect lattice, while in a real film grain boundaries are often much faster.", "definitions": "The migration barrier is the highest saddle of the lowest path found on which the guest can travel without end, over the defect's lowest form. The highest saddle over the guest's own element is the solution energy plus the barrier. The guest comes from rhombohedral Sb. The host's formation energy takes its carbon from diamond. A relaxation volume is by how much the defect would swell the crystal at a fixed shape (which the bulk modulus also assumes), and directions are on the conventional cell's three axes.", "known_errors": "Interstitials' barriers in compounds haven't been checked against measurements. In tests, a final mesh 1.6 times as dense moved 9 barriers by 0.01 eV on average (0.4% of their size, and 0.03 eV at most), and 21 vacancies' formation energies by 0.03 eV on average (1.4% of their size, and 0.13 eV at most). Cells of twice the size moved 14 barriers by 0.09 eV on average (3.0% of their size, and 0.39 eV at most), and 12 vacancies' formation energies by 0.07 eV on average (2.3% of their size, and 0.29 eV at most). VASP in our DFT code's place moved 7 barriers by 0.01 eV on average (0.3% of their size, and 0.02 eV at most), and 4 vacancies' formation energies by 0.01 eV on average (0.3% of their size, and 0.02 eV at most). The search can miss a lower path or form. Of 53 routes that a test searched again, twice as hard and with other potentials, 4 ended with a saddle or a resting form over 0.1 eV lower, and 2 with one that much higher, by up to 23% of the barrier. ", "host": {"name": "WC", "structure": "WC type", "space_group": "P-6m2 (187)", "r²SCAN lattice constants, Å": [2.913, 2.913, 2.836], "r²SCAN bulk modulus, GPa": 404, "supercell": "128 sites, at least 11.34 Å from their images", "formation energy, eV per atom": {"r²SCAN": -0.23, "PBEsol": -0.25, "RPBE": -0.2, "optB86b-vdW": -0.25}, "r²SCAN mean Bader charges, e": {"W": 1.49, "C": -1.49}, "r²SCAN chemical potentials, in eV from the pure elements'": {"W-rich": {"W": 0.0, "C": -0.46}, "C-rich": {"W": -0.46, "C": 0.0}}}, "values": {"migration barrier, eV": {"r²SCAN": 4.26, "PBEsol": 4.36, "RPBE": 4.3, "optB86b-vdW": 4.35}, "solution energy, eV": {"r²SCAN": 13.22, "PBEsol": 12.8, "RPBE": 12.64, "optB86b-vdW": 12.76}, "highest saddle over the guest's own element, eV": {"r²SCAN": 17.48, "PBEsol": 17.15, "RPBE": 16.94, "optB86b-vdW": 17.11}, "directions": "That barrier is for travel within the (0 0 1) plane or any equivalent.", "migration barrier in all three dimensions (an upper bound), eV": {"r²SCAN": 5.92, "PBEsol": 6.18, "RPBE": 5.89, "optB86b-vdW": 6.04}, "agreement": "r²SCAN, PBEsol, RPBE and optB86b-vdW put the migration barrier from 4.26 to 4.36 eV, a spread of 2% of r²SCAN's value."}, "rates": {"about": "Each is log₁₀ of a rate in s⁻¹, as ν exp(−E/kT) with that functional's energy. ν is 3.8 THz, the frequency in a sine-shaped well of the limiting hop's r²SCAN height, length and mass. That leaves out the entropy and the number of equivalent hops, which can add two or more decades, and an error of 0.1 eV is 0.75 decades at 400 °C.", "one interstitial's passages over the highest saddle": {"100 °C": {"r²SCAN": -44.9, "PBEsol": -46.2, "RPBE": -45.5, "optB86b-vdW": -46.2}, "400 °C": {"r²SCAN": -19.3, "PBEsol": -20.0, "RPBE": -19.6, "optB86b-vdW": -20.0}, "800 °C": {"r²SCAN": -7.4, "PBEsol": -7.9, "RPBE": -7.6, "optB86b-vdW": -7.9}}}, "the lowest form, in r²SCAN": {"form": "The guest is on a site of C, 0.09 Å from its centre. Empty or shared site: C (2.8 Å from the guest). An atom of C (2.8 Å from the guest) lies off the sites, 1.3 Å from an atom of C. An atom of C (2.8 Å from the guest) lies off the sites, 1.3 Å from an atom of C.", "guest's nearest atoms' distances, Å": {"W": [2.44, 2.44, 2.44, 2.44, 2.44, 2.46], "C": [2.81, 2.81, 2.93, 2.93, 2.94, 2.98, 2.99, 2.99, 3.0]}, "guest's Bader charge, e": -0.14, "guest's Bader volume, Å³": 15.0, "guest's moment, μB": 0.0, "relaxation volume, Å³": 26.8, "atoms around the guest (x y z from it, Å)": "W 1.61 0.88 -1.61; W -1.61 0.88 -1.61; W -1.76 0.93 1.42; W 1.76 0.93 1.42; W 0.00 -1.98 1.44; W 0.00 -1.87 -1.60; C 0.65 -0.22 2.73; C -0.65 -0.23 2.73; C 1.50 2.52 -0.09; C -1.50 2.52 -0.09; C 0.00 -0.04 -2.94; C 2.98 -0.03 -0.09; C -2.99 -0.03 -0.09; C 1.46 -2.61 -0.08; C -1.47 -2.61 -0.08"}, "the highest saddle, in r²SCAN": {"on a hop in which": "an atom of C moves 3.28 Å, the guest moves 2.75 Å and an atom of C moves 1.92 Å", "guest's nearest atoms' distances, Å": {"C": [2.0, 2.01, 2.02], "W": [2.4, 2.4, 2.44, 2.44, 2.47, 2.47]}, "guest's Bader charge, e": 0.51, "guest's Bader volume, Å³": 12.0, "guest's moment, μB": 0.0, "relaxation volume, Å³": 26.8, "atoms around the guest (x y z from it, Å)": "C 1.83 0.79 0.00; C -1.93 0.57 0.00; C 0.07 -2.02 0.00; W 0.10 1.80 1.58; W 0.10 1.80 -1.58; W -1.58 -1.06 1.54; W -1.58 -1.06 -1.54; W 1.67 -1.02 1.51; W 1.67 -1.02 -1.51; C -1.42 0.76 2.85; C -1.42 0.76 -2.86; C 0.07 3.31 0.00; C 1.55 0.76 2.86; C 1.55 0.76 -2.86; C 0.06 -1.80 2.85; C 0.06 -1.80 -2.85; C -2.93 -1.84 0.00"}, "path": {"about": "Energies here are r²SCAN's with the quicker settings, over form A, which is the lowest with the final ones. These hops can be repeated without end, and each round advances the guest by 2.91 Å along [1 0 0] on average.", "forms": {"A": {"energy, eV": 0.0, "form": "The guest is on a site of C, 0.09 Å from its centre. Empty or shared site: C (2.8 Å from the guest). An atom of C (2.8 Å from the guest) lies off the sites, 1.3 Å from an atom of C. An atom of C (2.8 Å from the guest) lies off the sites, 1.3 Å from an atom of C."}, "B": {"energy, eV": 0.83, "form": "The guest is on a site of C, 0.01 Å from its centre. Empty or shared site: C (2.9 Å from the guest). An atom of C (2.5 Å from the guest) lies off the sites, 1.3 Å from an atom of C. An atom of C (3.1 Å from the guest) lies off the sites, 1.3 Å from an atom of C."}, "C": {"energy, eV": 0.93, "form": "The guest is on a site of C, 0.07 Å from its centre. Empty or shared site: C (2.8 Å from the guest). An atom of C (2.9 Å from the guest) lies off the sites, 1.29 Å from an atom of C. An atom of C (2.9 Å from the guest) lies off the sites, 1.29 Å from an atom of C."}, "D": {"energy, eV": 0.81, "form": "The guest is on a site of C, 0.05 Å from its centre. Empty or shared site: C (2.9 Å from the guest). An atom of C (2.9 Å from the guest) lies off the sites, 1.3 Å from an atom of C. An atom of C (3.2 Å from the guest) lies off the sites, 1.3 Å from an atom of C."}, "E": {"energy, eV": 1.21, "form": "The guest is on a site of C, 0.22 Å from its centre. An atom of C (2.2 Å from the guest) lies off the sites, 1.57 Å from an atom of C."}}, "hops": [{"from": "A", "to": "B", "in which": "an atom of C moves 3.33 Å", "top, eV": 2.2}, {"from": "B", "to": "C", "in which": "an atom of C moves 0.94 Å and an atom of C moves 0.93 Å", "top, eV": 1.41}, {"from": "C", "to": "D", "in which": "an atom of C moves 0.98 Å and an atom of C moves 0.89 Å", "top, eV": 1.17}, {"from": "D", "to": "E", "in which": "an atom of C moves 3.28 Å, the guest moves 2.75 Å and an atom of C moves 1.92 Å", "top, eV": 4.18}, {"from": "E", "to": "D", "in which": "an atom of C moves 3.28 Å, the guest moves 2.75 Å and an atom of C moves 1.92 Å", "top, eV": 4.18}, {"from": "D", "to": "C", "in which": "an atom of C moves 0.98 Å and an atom of C moves 0.89 Å", "top, eV": 1.17}, {"from": "C", "to": "B", "in which": "an atom of C moves 0.94 Å and an atom of C moves 0.93 Å", "top, eV": 1.41}, {"from": "B", "to": "A", "in which": "an atom of C moves 3.33 Å", "top, eV": 2.2}]}, "run_times": ["r²SCAN relaxation of the perfect supercell, in our DFT code (128 atoms): 47 s on 16 vCPUs (AMD EPYC).", "r²SCAN single points at the full cutoff, on the fine mesh with a search for lower electronic states, and on the coarse mesh, in our DFT code (128 atoms): 577 s on 16 vCPUs (AMD EPYC).", "single points in PBEsol, RPBE, optB86b-vdW, in our DFT code (128 atoms): 96 s on 8 vCPUs (AMD EPYC).", "relaxations of a reference crystal or molecule in each functional, in our DFT code, 8 runs (1 to 8 atoms): 4 to 56 s each on 8 vCPUs (AMD EPYC).", "a search for forms and paths with the learned potential PET-OMat-S 1.0, which only proposes structures (129 atoms): 2,452 s on 8 vCPUs (AMD EPYC).", "a stretch of the search for the lowest path, which is many r²SCAN relaxations and elastic bands, in our DFT code, 2 runs (129 atoms): 1,012 to 1,440 s each on one H100.", "a search for forms and paths with the learned potential PET-MAD-S 1.6, which only proposes structures (129 atoms): 7,979 s on 8 vCPUs (AMD EPYC).", "r²SCAN single points at the full cutoff, on the fine mesh with a search for lower electronic states, and on the coarse mesh, in our DFT code, 3 runs (129 atoms): 26 to 37 s each on one H100.", "single points in PBEsol, RPBE, optB86b-vdW, in our DFT code (129 atoms): 20 s on one H100."]}